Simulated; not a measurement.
{"series": "Adsorption of Cl2 on monoclinic HfO₂(-111)", "what_changes": "how the surface is ended", "about": "These values are gathered from the members' own records, and the series may have further members that aren't given here. A pair of members is compared in the methods that have both. The methods disagree on it if two put it in opposite orders, each by more than any stated margin, and it's otherwise too close to tell if one is within that margin. Signs are counted likewise. A percentage is null where the mean size is within the margin. Agreement between methods doesn't show that they're right.", "quantities": [{"quantity": "adsorption energy, in eV", "methods_and_checks": ["Plane-wave PAW DFT, with one adsorbate in a periodic slab's cell. A learned potential proposed the poses, r²SCAN+rVV10 relaxed the best, and the other functionals took its lowest structure, which they relaxed again on metals and left as it was elsewhere, so another form may be lower in them. Each value is for the lowest structure found in which the adsorbate stays whole, counted from the clean slab and the free adsorbate, and is negative for binding. A member that reacted in every start, or in effect in its lowest structure, is missing. Reactions weren't searched for and no barrier was calculated, so a member with no remark on a lower product may be only metastable too. Members can also differ in their cell, as each one's coverage shows, and unlike surfaces in their slab's thickness and in how fully they're ended."], "members": [{"member": "bare monoclinic HfO₂(-111)", "note": "0.8 per nm²; Cl bonded to the surface's Hf at 2.65 Å; the search also met a lower product of a reaction, at -1.54 eV in r²SCAN+rVV10; its class is unchecked against measurements", "r²SCAN+rVV10": -0.76, "rev-vdW-DF2": -0.66, "RPBE-D3": -0.53, "HSE06-D3": -0.66, "ωB97M-V": -0.51}, {"member": "chlorinated monoclinic HfO₂(-111), with 2.3 terminal Cl and 6.9 bridging Cl per nm²", "note": "0.8 per nm²; no bond to the surface; its class is unchecked against measurements", "r²SCAN+rVV10": -0.32, "rev-vdW-DF2": -0.3, "RPBE-D3": -0.24, "HSE06-D3": -0.34, "ωB97M-V": -0.28}, {"member": "fluorinated monoclinic HfO₂(-111), with 18.3 F per nm²", "note": "0.8 per nm²; Cl partly bonded to the surface's Hf at 3.35 Å; counted from a metastable form of the clean slab; its class is unchecked against measurements", "r²SCAN+rVV10": -0.38, "rev-vdW-DF2": -0.27, "RPBE-D3": -0.16, "HSE06-D3": -0.37, "ωB97M-V": -0.37}, {"member": "hydroxylated monoclinic HfO₂(-111), with 2.3 terminal OH and 2.3 bridging OH per nm²", "note": "0.8 per nm²; Cl bonded to the surface's Hf at 3.08 Å, hydrogen-bonded; its class is unchecked against measurements", "r²SCAN+rVV10": -0.76, "rev-vdW-DF2": -0.68, "RPBE-D3": -0.58, "HSE06-D3": -0.65, "ωB97M-V": -0.52}, {"member": "hydroxylated monoclinic HfO₂(-111), with 2.3 terminal OH, 2.3 bridging OH and 2.3 H₂O per nm²", "note": "0.8 per nm²; Cl bonded to the surface's Hf at 2.69 Å; its class is unchecked against measurements", "r²SCAN+rVV10": -0.79, "rev-vdW-DF2": -0.69, "RPBE-D3": -0.53, "HSE06-D3": -0.65, "ωB97M-V": -0.46}], "agreement": {"margin": 0.05, "all methods": {"on_each_member's_sign": {"agree": 5, "disagree": 0}, "on_each_pair's_order": {"agree": 6, "disagree": 1, "too_close_to_tell": 3}}, "rev-vdW-DF2 against r²SCAN+rVV10": {"on_each_member's_sign": {"agree": 5, "disagree": 0}, "on_each_pair's_order": {"agree": 6, "disagree": 0, "too_close_to_tell": 4}, "mean_difference": 0.082, "mean_absolute_difference_as_percent_of_the_mean_size": 13.6, "mean_absolute_difference_in_changes_between_members_as_percent_of_their_mean_size": 15.2}, "RPBE-D3 against r²SCAN+rVV10": {"on_each_member's_sign": {"agree": 5, "disagree": 0}, "on_each_pair's_order": {"agree": 6, "disagree": 1, "too_close_to_tell": 3}, "mean_difference": 0.194, "mean_absolute_difference_as_percent_of_the_mean_size": 32.2, "mean_absolute_difference_in_changes_between_members_as_percent_of_their_mean_size": 31.1}, "HSE06-D3 against r²SCAN+rVV10": {"on_each_member's_sign": {"agree": 5, "disagree": 0}, "on_each_pair's_order": {"agree": 6, "disagree": 0, "too_close_to_tell": 4}, "mean_difference": 0.068, "mean_absolute_difference_as_percent_of_the_mean_size": 12.6, "mean_absolute_difference_in_changes_between_members_as_percent_of_their_mean_size": 31.8}, "ωB97M-V against r²SCAN+rVV10": {"on_each_member's_sign": {"agree": 5, "disagree": 0}, "on_each_pair's_order": {"agree": 7, "disagree": 0, "too_close_to_tell": 3}, "mean_difference": 0.174, "mean_absolute_difference_as_percent_of_the_mean_size": 28.9, "mean_absolute_difference_in_changes_between_members_as_percent_of_their_mean_size": 64.4}}}]}